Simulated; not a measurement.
{"material": "Pnma K₂SO₄(001) on Fddd Sc₂Se₃(001)", "family": "junctions of semiconductors and insulators", "design": {"substrate": "Sc2Se3", "film": "K2SO4", "fit": 1}, "method": "One abrupt interface between two stoichiometric slabs in vacuum, at 0 K, with the film strained to the substrate. Indices are on the axes of each space group's standard setting. Each crystal was relaxed beforehand in r²SCAN+rVV10 in VASP. The learned potential PET-MAD ranked its faces and endings, and with D3 chose the arrangement, and but for magnetic metals and some other magnets set the film's thinning and inner displacements and each slab's far face, which DFT holds as they are. r²SCAN+rVV10 in our DFT code (PAW, 480 eV, dipole correction) relaxed up to 6 Å on each side of the interface, and the same atoms of each slab alone, for up to three pairs of endings. The values are those of the pair with the highest work of separation less the cost of its two cuts, which is the potential's less what the bare slabs gain in DFT. Band edges are those of the unstrained bulk crystals in HSE06, plus any spin–orbit shift from r²SCAN in VASP, lined up by the atoms' potentials in each slab's middle, and followed to the interface along any field there.", "check_against_measurements": {"summary": "The valence offsets were compared with published measurements on 103 pairs, whatever face was measured, and the conduction offsets on 40, many of them derived from measured gaps. They were 0.91 and 0.93 eV off (root mean square). Half of the valence offsets were within 0.38 eV, but 19 missed by over 1 eV, and the worst by 3.9 eV. Sorted afterwards, those with a face that is said to be made neutral by a partly filled plane, or with a warning of a field, did no better than predicting no change, and those with a gap of over 6 eV were about 1.2 eV off. The work and the dipole are unchecked. About a fifth of the library was added after this comparison: most of its magnets, ordered alloys and semimetals, every crystal of over 24 atoms, and those with Pr, Nd or a noble gas.", "properties": {"valence offset": {"bar": "missed, with a mean error in a change of 0.92 eV, against a bar of 0.35 and 1.76 for predicting no change", "least_change_taken_as_resolved": "0.95 eV"}, "conduction offset": {"bar": "missed, with a mean error in a change of 0.70 eV, against a bar of 0.35 and 1.42 for predicting no change", "least_change_taken_as_resolved": "0.95 eV"}}}, "known_limit": "Our DFT code often warns that a k-mesh, which is shifted off Γ, lacks the crystal's symmetry. For 107 bulk crystals with that warning, the HSE06 gaps were within 0.1 eV of VASP's. Its effect on the slabs is untested.", "warnings": ["Only those faces of K₂SO₄ that have small cells were tried, so it may have one of lower energy.", "Nothing tests whether the two crystals would react, or whether this interface could be grown. Other faces, endings or oxygen contents can give very different values."], "substrate": {"formula": "Sc2Se3", "space_group": "Fddd", "lattice_lengths_A": [7.689, 10.84, 23.003], "face": "(001)", "cells_in_the_ending": 1, "outer_planes_before_relaxing": "ScSe₂, Sc₂Se₂ at 1.9 Å", "hse06_gap_eV": 1.25, "r2scan_rvv10_gap_without_spin_orbit_coupling_eV": 0.9, "spin_orbit_coupling_included": true, "bare_ionisation_energy_eV": 5.46, "bare_electron_affinity_eV": 4.21}, "film": {"formula": "K2SO4", "space_group": "Pnma", "lattice_lengths_A": [7.375, 5.676, 9.922], "face": "(001)", "cells_in_the_ending": 1, "outer_planes_before_relaxing": "K, O₂ at 0.5 Å, KSO₂ at 1.2 Å, KSO₂ at 2.8 Å", "note": "The lattice lengths are the unstrained crystal's, and the bare levels the strained film's.", "hse06_gap_eV": 7.58, "r2scan_rvv10_gap_without_spin_orbit_coupling_eV": 6.41, "spin_orbit_coupling_included": false, "bare_ionisation_energy_eV": 6.29, "bare_electron_affinity_eV": -1.29}, "fit": "2 cells of K₂SO₄(001) on 2 of Sc₂Se₃(001), with [100] along [100], in 83.3 Å² and 192 atoms; the film is strained by +4.2% and −4.5% in the plane and +0.3% along its normal", "values": {"valence_offset_eV": -2.52, "conduction_offset_eV": 3.81, "work_of_separation_J_per_m2": 0.43, "shortest_distance_across_A": 2.06, "interface_dipole_eV": -1.69, "alignment": "straddling (type I), with the lower conduction edge in Sc₂Se₃ and the higher valence edge in Sc₂Se₃"}, "standard_errors": {}, "definitions": {"valence_offset_eV": "The film's valence edge less the substrate's.", "conduction_offset_eV": "The film's conduction edge less the substrate's.", "work_of_separation_J_per_m2": "The energy to part the interface into two relaxed slabs, with the film still strained.", "shortest_distance_across_A": "The shortest distance between an atom of the substrate and one of the film.", "interface_dipole_eV": "How far joining raises the film's levels against the substrate's, from where a common vacuum level puts them."}, "search": ["the learned potential PET-MAD, with D3's dispersion, relaxed 32 placings, and has a work of separation of 0.49 J/m² for this one", "Sc₂Se₃ ends, before relaxing and in one cell of its face, in ScSe₂, Sc₂Se₂ at 1.9 Å", "K₂SO₄ ends, before relaxing and in one cell of its face, in K, O₂ at 0.5 Å, KSO₂ at 1.2 Å, KSO₂ at 2.8 Å"], "other_endings": [], "bonding": "shortest distance across 2.06 Å (O–Sc, the film's atom first); contacts within 1.17 times their covalent radii and 0.7 Å of both atoms' shortest: O–Sc 1.2 per nm² at 2.06 Å, K–Se 4.8 per nm² at 3.25–3.46 Å, K–Sc 1.2 per nm² at 4.12 Å", "structure": {"cell_A": [[-4.448, 6.271, 0.0], [-8.842, -6.271, 0.0], [0.0, 0.0, 56.0]], "symbols": "Sc Se Se Sc Se Se Sc Se Se Sc Sc Se Se Sc Se Se Sc Se Se Sc Sc Se Se Sc Se Se Sc Se Se Sc Sc Se Se Sc Se Se Sc Se Se Sc Sc Se Se Sc Se Se Sc Se Se Sc Sc Se Se Sc Se Se Sc Se Se Sc Sc Se Se Sc Se Se Sc Se Se Sc Sc Se Se Sc Se Se Sc Se Se Sc K O O K O S O O S O K O O K K O O K O S O O S O K O O K K O O K O S O O S O K O O K K O O K O S O O S O K O O K K O O K O S O O S O K O O K K O O K O S O O S O K O O K K O O K O S O O S O K O O K K O O K O S O O S O K O O K", "substrate_atoms": 80, "positions_from_the_learned_potential_A": [[-11.07, -3.13, 7.21], [-8.99, -1.66, 6.84], [-4.3, 1.65, 6.84], [-7.75, -3.13, 8.7], [-1.09, 1.52, 8.85], [-12.2, -1.52, 8.85], [-9.97, 0.01, 8.71], [-4.42, 1.61, 10.66], [-8.87, -1.61, 10.66], [-2.23, 3.14, 10.75], [-5.55, 3.14, 12.61], [-3.33, 4.67, 12.63], [-9.96, -4.67, 12.63], [-0.0, 0.0, 14.49], [-8.84, -1.58, 14.52], [-4.45, 1.58, 14.52], [-2.22, 3.14, 14.54], [-9.92, -4.72, 16.4], [-3.37, 4.72, 16.4], [-5.55, 3.14, 16.43], [-6.64, -0.0, 18.36], [-4.47, 1.58, 18.38], [-8.82, -1.58, 18.38], [-3.32, 0.0, 20.24], [-3.35, 4.72, 20.27], [-1.1, 1.55, 20.27], [-5.55, 3.14, 20.3], [-8.86, -1.53, 22.16], [-4.43, 1.53, 22.16], [-6.64, -0.0, 22.18], [-3.32, 0.0, 24.02], [-1.11, 1.54, 24.12], [-12.16, -1.52, 24.12], [-11.06, -3.11, 26.05], [-4.47, 1.64, 25.86], [-8.83, -1.61, 26.03], [-13.27, 0.01, 26.07], [-12.11, -1.54, 27.84], [-1.29, 1.47, 27.99], [-3.37, 0.04, 27.49], [-4.42, -3.13, 7.21], [-2.35, -1.66, 6.84], [-10.95, 1.65, 6.84], [-5.55, 3.14, 8.7], [-7.74, 1.52, 8.85], [-5.56, -1.52, 8.85], [-3.32, 0.01, 8.71], [-6.62, -4.67, 10.66], [-6.67, 4.67, 10.66], [-4.42, -3.14, 10.75], [-7.74, -3.14, 12.61], [-5.53, -1.6, 12.63], [-7.76, 1.6, 12.63], [-6.65, 0.0, 14.49], [-6.65, 4.69, 14.52], [-6.64, -4.69, 14.52], [-8.87, 3.14, 14.54], [-7.72, 1.55, 16.4], [-5.57, -1.55, 16.4], [-7.74, -3.14, 16.43], [0.0, 0.0, 18.36], [-6.66, -4.69, 18.38], [-6.63, 4.69, 18.38], [-9.97, 0.0, 20.24], [-5.54, -1.55, 20.27], [-7.75, 1.55, 20.27], [-7.74, -3.14, 20.3], [-2.21, -1.53, 22.16], [-11.08, 1.53, 22.16], [-0.0, -0.0, 22.18], [-9.97, 0.0, 24.09], [-7.78, 1.52, 24.1], [-5.52, -1.55, 24.09], [-8.89, 3.11, 26.04], [-11.07, 1.57, 26.07], [-6.66, 4.67, 25.92], [-6.66, -0.02, 26.02], [-5.4, -1.48, 27.95], [-7.77, 1.54, 27.8], [-9.9, -0.03, 27.85], [-10.16, -2.94, 49.16], [-3.31, -0.64, 48.71], [-1.34, 0.76, 48.7], [-5.31, 4.27, 48.23], [-3.53, 1.75, 48.31], [-2.67, 0.55, 48.11], [-11.54, -1.0, 48.02], [-2.5, 0.29, 46.65], [-11.38, -1.22, 46.56], [-10.54, -2.42, 46.3], [-8.87, -4.77, 46.32], [-10.75, -0.03, 45.95], [-3.88, 4.86, 45.95], [-3.81, 2.15, 45.33], [-1.56, -1.02, 44.3], [-8.5, -3.2, 43.78], [-1.64, 1.67, 43.77], [-11.11, -1.6, 43.25], [-8.31, -5.53, 43.22], [-9.18, -4.34, 43.12], [-4.65, 3.35, 42.94], [-9.43, -3.98, 41.7], [-4.9, 3.7, 41.52], [-5.76, 4.9, 41.43], [-2.98, 0.97, 41.38], [-5.58, 2.57, 40.86], [-3.59, 3.96, 40.87], [-12.52, 0.39, 40.34], [-10.3, -2.75, 39.32], [-3.36, -0.57, 38.8], [-1.37, 0.83, 38.79], [-5.2, 4.1, 38.28], [-3.54, 1.76, 38.23], [-2.68, 0.57, 38.14], [-11.65, -0.85, 37.96], [-2.42, 0.21, 36.72], [-11.4, -1.2, 36.54], [-10.54, -2.4, 36.45], [-8.88, -4.74, 36.4], [-10.72, -0.06, 35.88], [-3.87, 4.81, 35.89], [-3.8, 2.1, 35.38], [-1.6, -0.95, 34.34], [-8.51, -3.11, 33.83], [-1.65, 1.78, 33.76], [-11.18, -1.75, 33.51], [-8.32, -5.48, 33.36], [-9.15, -4.27, 33.16], [-4.77, 3.41, 33.11], [-9.3, -3.97, 31.71], [-4.85, 3.72, 31.65], [-5.74, 4.91, 31.44], [-3.0, 1.2, 31.42], [-5.41, 2.54, 30.96], [-3.49, 4.01, 31.17], [-12.58, 0.27, 30.52], [-5.74, 0.19, 49.16], [-7.73, -3.78, 48.71], [-5.76, -2.37, 48.7], [-9.73, 1.13, 48.23], [-7.95, -1.38, 48.31], [-7.09, -2.59, 48.11], [-7.12, 2.13, 48.02], [-6.92, -2.85, 46.65], [-6.96, 1.91, 46.56], [-6.12, 0.72, 46.3], [-4.45, -1.64, 46.32], [-6.33, 3.11, 45.95], [-8.3, 1.72, 45.95], [-8.23, -0.99, 45.33], [-5.98, -4.15, 44.3], [-4.08, -0.06, 43.78], [-6.06, -1.46, 43.77], [-6.69, 1.54, 43.25], [-3.89, -2.4, 43.22], [-4.76, -1.2, 43.12], [-9.07, 0.21, 42.94], [-5.01, -0.85, 41.7], [-9.32, 0.57, 41.52], [-10.18, 1.76, 41.43], [-7.4, -2.17, 41.38], [-10.0, -0.57, 40.86], [-8.02, 0.83, 40.87], [-8.1, 3.52, 40.34], [-5.88, 0.39, 39.32], [-7.78, -3.71, 38.8], [-5.79, -2.31, 38.79], [-9.62, 0.97, 38.28], [-7.96, -1.37, 38.23], [-7.1, -2.57, 38.14], [-7.23, 2.29, 37.96], [-6.84, -2.93, 36.72], [-6.98, 1.93, 36.54], [-6.12, 0.74, 36.45], [-4.46, -1.6, 36.4], [-6.3, 3.07, 35.88], [-8.29, 1.67, 35.89], [-8.18, -1.03, 35.4], [-5.99, -4.17, 34.21], [-4.12, -0.03, 33.76], [-6.13, -1.37, 33.61], [-6.64, 1.53, 33.31], [-3.96, -2.42, 33.37], [-4.75, -1.2, 33.08], [-9.78, -0.02, 32.32], [-4.81, -0.94, 31.62], [-9.42, 0.72, 31.11], [-10.17, 1.98, 31.0], [-7.4, -1.93, 31.17], [-9.81, -0.15, 29.9], [-7.97, 0.91, 31.07], [-7.84, 3.47, 30.37]], "relaxed_positions_A": [[-11.07, -3.13, 7.21], [-8.99, -1.66, 6.84], [-4.3, 1.65, 6.84], [-7.75, -3.13, 8.7], [-1.09, 1.52, 8.85], [-12.2, -1.52, 8.85], [-9.97, 0.01, 8.71], [-4.42, 1.61, 10.66], [-8.87, -1.61, 10.66], [-2.23, 3.14, 10.75], [-5.55, 3.14, 12.61], [-3.33, 4.67, 12.63], [-9.96, -4.67, 12.63], [0.0, 0.0, 14.49], [-8.84, -1.58, 14.52], [-4.45, 1.58, 14.52], [-2.22, 3.14, 14.54], [-9.92, -4.72, 16.4], [-3.37, 4.72, 16.4], [-5.55, 3.14, 16.43], [-6.64, 0.0, 18.36], [-4.47, 1.58, 18.38], [-8.82, -1.58, 18.38], [-3.32, 0.0, 20.24], [-3.35, 4.72, 20.27], [-1.1, 1.55, 20.27], [-5.55, 3.14, 20.3], [-8.86, -1.53, 22.16], [-4.43, 1.53, 22.16], [-6.64, 0.0, 22.18], [-3.32, 0.0, 24.01], [-1.1, 1.53, 24.14], [-12.16, -1.52, 24.13], [-11.06, -3.11, 26.05], [-4.46, 1.63, 25.86], [-8.84, -1.61, 26.03], [-13.27, 0.0, 26.09], [-12.1, -1.55, 27.86], [-1.3, 1.46, 28.0], [-3.37, 0.04, 27.49], [-4.42, -3.13, 7.21], [-2.35, -1.66, 6.84], [-10.95, 1.65, 6.84], [-5.55, 3.14, 8.7], [-7.74, 1.52, 8.85], [-5.56, -1.52, 8.85], [-3.32, 0.01, 8.71], [-6.62, -4.67, 10.66], [-6.67, 4.67, 10.66], [-4.42, -3.14, 10.75], [-7.74, -3.14, 12.61], [-5.53, -1.6, 12.63], [-7.76, 1.6, 12.63], [-6.65, 0.0, 14.49], [-6.65, 4.69, 14.52], [-6.64, -4.69, 14.52], [-8.87, 3.14, 14.54], [-7.72, 1.55, 16.4], [-5.57, -1.55, 16.4], [-7.74, -3.14, 16.43], [0.0, 0.0, 18.36], [-6.66, -4.69, 18.38], [-6.63, 4.69, 18.38], [-9.97, 0.0, 20.24], [-5.54, -1.55, 20.27], [-7.75, 1.55, 20.27], [-7.74, -3.14, 20.3], [-2.21, -1.53, 22.16], [-11.08, 1.53, 22.16], [0.0, 0.0, 22.18], [-9.97, -0.0, 24.09], [-7.78, 1.52, 24.11], [-5.53, -1.54, 24.11], [-8.88, 3.11, 26.04], [-11.07, 1.57, 26.08], [-6.66, 4.68, 25.92], [-6.67, -0.01, 26.03], [-5.39, -1.47, 27.96], [-7.79, 1.53, 27.81], [-9.91, -0.04, 27.86], [-10.16, -2.94, 49.16], [-3.31, -0.64, 48.72], [-1.34, 0.77, 48.7], [-5.31, 4.27, 48.24], [-3.53, 1.76, 48.31], [-2.67, 0.55, 48.11], [-11.54, -1.0, 48.03], [-2.5, 0.29, 46.65], [-11.39, -1.22, 46.57], [-10.54, -2.41, 46.31], [-8.87, -4.77, 46.33], [-10.75, -0.02, 45.96], [-3.88, 4.86, 45.95], [-3.81, 2.15, 45.33], [-1.56, -1.01, 44.31], [-8.5, -3.19, 43.78], [-1.64, 1.68, 43.78], [-11.11, -1.6, 43.26], [-8.32, -5.53, 43.22], [-9.18, -4.33, 43.12], [-4.65, 3.35, 42.95], [-9.43, -3.98, 41.7], [-4.9, 3.71, 41.53], [-5.76, 4.91, 41.43], [-2.98, 0.97, 41.39], [-5.58, 2.57, 40.86], [-3.6, 3.97, 40.87], [-12.52, 0.39, 40.34], [-10.3, -2.74, 39.33], [-3.36, -0.57, 38.81], [-1.37, 0.83, 38.8], [-5.2, 4.11, 38.28], [-3.54, 1.77, 38.24], [-2.68, 0.57, 38.14], [-11.66, -0.84, 37.97], [-2.43, 0.22, 36.72], [-11.4, -1.2, 36.55], [-10.54, -2.39, 36.45], [-8.88, -4.73, 36.41], [-10.72, -0.06, 35.89], [-3.87, 4.81, 35.9], [-3.81, 2.11, 35.38], [-1.6, -0.95, 34.35], [-8.51, -3.12, 33.85], [-1.65, 1.77, 33.78], [-11.17, -1.74, 33.5], [-8.32, -5.48, 33.37], [-9.15, -4.27, 33.18], [-4.76, 3.41, 33.14], [-9.31, -3.97, 31.73], [-4.85, 3.73, 31.68], [-5.73, 4.92, 31.48], [-3.0, 1.2, 31.43], [-5.42, 2.55, 30.99], [-3.49, 4.01, 31.19], [-12.58, 0.28, 30.56], [-5.74, 0.2, 49.16], [-7.73, -3.77, 48.72], [-5.76, -2.37, 48.7], [-9.73, 1.14, 48.24], [-7.95, -1.38, 48.31], [-7.1, -2.58, 48.11], [-7.12, 2.14, 48.03], [-6.92, -2.85, 46.65], [-6.96, 1.92, 46.57], [-6.12, 0.72, 46.31], [-4.45, -1.63, 46.33], [-6.33, 3.11, 45.96], [-8.3, 1.72, 45.95], [-8.23, -0.98, 45.33], [-5.99, -4.15, 44.31], [-4.08, -0.06, 43.78], [-6.07, -1.46, 43.78], [-6.69, 1.54, 43.26], [-3.9, -2.39, 43.22], [-4.76, -1.2, 43.12], [-9.07, 0.21, 42.95], [-5.01, -0.84, 41.7], [-9.32, 0.57, 41.53], [-10.18, 1.77, 41.43], [-7.4, -2.16, 41.39], [-10.01, -0.57, 40.86], [-8.02, 0.83, 40.87], [-8.1, 3.53, 40.34], [-5.88, 0.39, 39.33], [-7.78, -3.7, 38.81], [-5.79, -2.3, 38.8], [-9.62, 0.97, 38.28], [-7.96, -1.37, 38.24], [-7.1, -2.57, 38.14], [-7.24, 2.29, 37.97], [-6.85, -2.92, 36.72], [-6.98, 1.94, 36.55], [-6.12, 0.74, 36.45], [-4.46, -1.6, 36.41], [-6.3, 3.08, 35.89], [-8.29, 1.68, 35.9], [-8.18, -1.03, 35.4], [-5.99, -4.17, 34.21], [-4.13, -0.03, 33.78], [-6.13, -1.38, 33.63], [-6.64, 1.53, 33.31], [-3.95, -2.41, 33.38], [-4.75, -1.19, 33.1], [-9.76, -0.02, 32.33], [-4.82, -0.93, 31.64], [-9.41, 0.74, 31.12], [-10.16, 2.01, 31.05], [-7.4, -1.94, 31.18], [-9.84, -0.1, 29.91], [-7.96, 0.93, 31.07], [-7.83, 3.49, 30.4]], "largest_force_eV_per_A": 0.048}, "run_times": ["structure search with the learned potential PET-MAD and D3 (192 atoms): 370 s on 16 vCPUs (Intel Xeon).", "r²SCAN+rVV10 potentials and edges of a bulk crystal in our DFT code, 2 runs (20 to 28 atoms): 9 to 11 s each on 16 vCPUs (AMD EPYC).", "HSE06 band edges of a bulk crystal in our DFT code, 2 runs (20 to 28 atoms): 6 to 35 s each on 60 vCPUs (AMD EPYC).", "r²SCAN+rVV10 relaxation of a slab in our DFT code, 3 runs (80 to 192 atoms): 72 to 407 s each on 16 vCPUs (AMD EPYC).", "r²SCAN+rVV10 single point of a slab in our DFT code, 3 runs (80 to 192 atoms): 51 to 234 s each on 16 vCPUs (AMD EPYC)."]}